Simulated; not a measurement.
{"formula": "Y5PSe5", "space_group": "C2/m", "property": "Bader charges", "method": {"name": "r²SCAN+rVV10, with Bader's analysis of the density", "program": "our DFT code", "known_error": "In our tests on over 100 crystals, our DFT code's and VASP's mean charges of an element differed by 0.01 e in the median, and by about 0.3 e at most, in perchlorates, where our DFT code's match a calculation with all the electrons."}, "notes": ["Sites are numbered by element in the order of the structure's list, and are given only where an element's atoms differ by 0.05 e or more.", "A Bader charge is not an oxidation state: in a salt it's usually smaller, and in an alloy it also counts how the atoms share the space.", "Our own script averages the atoms' charges, and gives any maximum of the density on a bond between two like atoms of a non-metal or metalloid to those atoms.", "Electrons between the atoms, as in an electride, count as an atom's unless the density has a maximum there."], "values": {"mean_charges_e": {"Y": 1.83, "P": -2.06, "Se": -1.42}, "charges_of_unlike_sites_e": {"Se1": -1.36, "Se2": -1.44, "Se3": -1.44}, "mean_basin_volumes_Å3": {"Y": 15.4, "P": 31.3, "Se": 34.1}}, "structure": {"cell": {"a": 12.8, "b": 5.703, "c": 8.048, "beta": 108.42}, "sites": [["Y", "2a", 0, 0, 0], ["Y", "4i", 0.3397, 0, 0.6725], ["Y", "4i", 0.3421, 0, 0.1683], ["P", "2b", 0, 0.5, 0], ["Se", "2d", 0, 0.5, 0.5], ["Se", "4i", 0.1682, 0, 0.8332], ["Se", "4i", 0.1693, 0, 0.3347]], "relaxed_in": "r²SCAN+rVV10", "starting_structure": "a guess, made by putting other elements into another crystal's structure, and relaxing or resizing it with learned potentials"}, "ground_state": {"method": "r²SCAN+rVV10", "program": "our DFT code", "energy_above_hull_meV_per_atom": 0, "magnetic_order": "none"}, "run_times": {"this_property": ["Our DFT code, r²SCAN+rVV10 single point with Bader charges (11 atoms, 288 k-points): 17 s on 16 vCPUs (AMD EPYC)."]}}